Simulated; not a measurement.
{"property": "nucleation of a metal on a surface: a small cluster, flat against heaped", "metal": "Sn", "atoms": 6, "substrate": "α-cristobalite SiO₂(101) with 4.9 single silanols per nm²", "series": ["Sn clusters on α-cristobalite SiO₂(101) with 4.9 single silanols per nm², by the number of atoms", "Clusters of 6 atoms on α-cristobalite SiO₂(101) with 4.9 single silanols per nm², by the metal", "Clusters of 6 Sn atoms, by the substrate"], "slab": "The slab was cut from the bulk crystal, with two sheets of tetrahedra. Its lowest layers are held at the bulk's places, and their cut bonds are capped with H. Its top was annealed with the learned potential PET-MAD-S 1.6, and r²SCAN+rVV10 then chose among several forms. Its cell has 112 atoms.", "method": "Plane-wave PAW DFT, with a dipole correction, a 2×2 k-mesh and 0.03 eV of Gaussian smearing, from which the energies are extrapolated to none. r²SCAN+rVV10 (cutoff 570 eV) chose the structures. PBEsol (510 eV) and rev-vdW-DF2 (510 eV) relaxed those again wherever they give a value, with no wider search. All are on r²SCAN+rVV10's lattice. HSE06+D3(BJ) (510 eV) gives single points on r²SCAN+rVV10's structures. In the DFT code each final energy had a search for lower electronic states with collinear spins, which doesn't try every magnetic order. There is no spin–orbit, zero-point or thermal term, and no vibrations were calculated. The free atom is in each method's lowest state, which needn't be the real atom's.", "search": "The learned potentials PET-MAD-S v1.6.0 and PET-OMat-S v1.0.0 (with D3) and a third one relaxed 526 random, grown and altered starts, and any that split or came within 4.3 Å of its periodic image was dropped. r²SCAN+rVV10 at 450 eV on a 1×1 k-mesh shifted off Γ began to relax 20 of their low structures, and went on with 8, of which 4 had the full settings. A potential also chose some of the relaxations' steps, but every structure here ends on DFT's own forces (at most 0.06 eV/Å, or 0.08 in the other relaxed methods).", "definitions": "A cluster is heaped if an atom sits on top of others, or stands over 1.2 Å above one and clearly further from the slab, so an upright one counts. Any other is called flat, and can be tilted, puckered or even three-dimensional. Either may be a saddle. One under which a bond of the slab has parted counts apart, as reacted. Reactions, alloying and defects weren't searched for. But for their difference, the energies are of the lower of flat and heaped, and a positive binding is a gain.", "known_errors": "This method missed our own marks against measurements. In r²SCAN+rVV10, dimers' binding on metals had a median error of 47% (0.09 eV; always guessing the measured median gives 34%), too strong in 6 of 14, with the right sign in 10 of 11 changes over 0.1 eV. Lone atoms' binding, nearly all on metals, had a median error of 26% (0.53 eV; always guessing the measured median gives 15%), too strong in 21 of 26, with the right sign in 48 of 62 changes over 0.1 eV. Whether the flat cluster of six is the lower gave the observed wetting in 50 of 59 pairs, and wrongly said 'wets' in 9 and 'does not wet' in 0, while guessing that metals alone are wetted gets 50. No nitride, silica or passivated face was among these. A search of twice the effort from another seed, on 25 random pairs of this sort, ended over 0.1 eV lower for 8 of 129 structures and as much higher for 1 (by at most 1.2 eV, or 11% of that one's binding against free atoms). It found 6 forms that the first hadn't, and missed 3. With a denser mesh (and a metal one layer thicker) or a wider sheet, the binding per atom of 12 clusters of four against free atoms moved by at most 0.09 eV (2%). Heaped less flat moved by at most 0.11 eV (10% of its mean size), but for one case whose new search missed the lowest heap, by 2.0 eV.", "doubts": ["Some of these results are doubtful; see the notes after them."], "note": "Its flat form's atoms differ in height by 1.8 Å, so that form isn't a level layer.", "energies_eV": {"heaped less flat, for the whole cluster (positive if flat is lower)": {"r²SCAN+rVV10": -1.41, "PBEsol": -1.5, "rev-vdW-DF2": -1.33, "HSE06+D3(BJ)": -1.32}, "binding per atom, against lone adatoms": {"r²SCAN+rVV10": 2.01, "PBEsol": 2.22, "rev-vdW-DF2": 2.05, "HSE06+D3(BJ)": 2.0}, "binding of the last atom, against a lone adatom": {"r²SCAN+rVV10": 2.87, "PBEsol": 3.12, "rev-vdW-DF2": 2.85}, "binding per atom, against free atoms": {"r²SCAN+rVV10": 2.78, "PBEsol": 2.94, "rev-vdW-DF2": 2.75, "HSE06+D3(BJ)": 2.79}, "binding against two clusters, of 4 and 2 atoms": {"r²SCAN+rVV10": 3.55, "PBEsol": 3.88, "rev-vdW-DF2": 3.44, "HSE06+D3(BJ)": 3.38}, "binding against two clusters, of 3 and 3 atoms": {"r²SCAN+rVV10": 4.49, "PBEsol": 4.79, "rev-vdW-DF2": 4.08}}, "agreement_on_the_sign": {"heaped less flat, for the whole cluster (positive if flat is lower)": "all 4 methods agree", "binding per atom, against lone adatoms": "all 4 methods agree"}, "structures_in_r²SCAN+rVV10": {"surface_cell_ang": [[12.86, 0.0], [-2.05, 12.69]], "flat": {"shape": "three-dimensional", "raised_atoms": 0, "distances_between_neighbours_ang": [2.79, 2.79, 2.8, 2.8, 2.87, 2.87, 2.98, 2.99, 3.22], "each_atom's_nearest_in_the_slab_ang": ["H 3.28", "H 3.36", "H 3.06", "H 2.98", "O 2.54", "H 3.01"], "heights_over_the_clean_slab's_highest_atom_but_H_ang": [1.58, 2.64, 1.75, 3.23, 2.31, 3.37], "largest_move_of_a_slab_atom_but_H_ang": 0.37, "bader_charge_e": 0.19, "atoms'_Hirshfeld_moments_muB": [0.0, 0.0, 0.0, 0.0, 0.0, 0.0], "moment_of_the_cell_muB": 0.0, "highest_filled_and_lowest_empty_level_on_the_mesh_from_the_vacuum_eV": [-4.81, -3.55], "binding_within_the_cluster_lifted_off_and_frozen_eV": 14.27, "binding_of_that_frozen_cluster_to_the_slab_eV": 0.99, "distance_to_its_periodic_image_ang": 7.9, "atoms_from_its_middle_ang": ["Sn -2.27 0.79 -0.90", "Sn 0.53 0.69 0.16", "Sn 1.40 -2.01 -0.73", "Sn -1.24 2.79 0.75", "Sn -1.42 -1.85 -0.17", "Sn 3.00 -0.40 0.89"], "nearest_slab_atoms_ang": ["O -2.02 -2.71 -2.48", "H -0.24 3.11 -2.04", "H 3.17 0.09 -2.08", "H -1.93 -3.67 -2.53"]}, "heaped": {"shape": "three-dimensional", "raised_atoms": 2, "distances_between_neighbours_ang": [2.86, 2.88, 2.89, 2.89, 2.9, 2.9, 2.91, 2.93, 3.19, 3.27, 3.38, 3.41, 3.41], "each_atom's_nearest_in_the_slab_ang": ["H 3.02, O 3.38", "O 3.31", "H 4.97", "O 4.78", "H 3.26", "H 2.95"], "heights_over_the_clean_slab's_highest_atom_but_H_ang": [1.54, 2.78, 4.52, 4.11, 1.97, 3.32], "largest_move_of_a_slab_atom_but_H_ang": 0.35, "bader_charge_e": 0.13, "atoms'_Hirshfeld_moments_muB": [0.0, 0.0, 0.0, 0.0, 0.0, 0.0], "moment_of_the_cell_muB": 0.0, "highest_filled_and_lowest_empty_level_on_the_mesh_from_the_vacuum_eV": [-5.27, -3.43], "binding_within_the_cluster_lifted_off_and_frozen_eV": 16.05, "binding_of_that_frozen_cluster_to_the_slab_eV": 0.61, "distance_to_its_periodic_image_ang": 9.4, "atoms_from_its_middle_ang": ["Sn -0.65 0.43 -1.50", "Sn -1.06 -2.11 -0.26", "Sn 0.61 -0.54 1.48", "Sn -1.87 0.93 1.07", "Sn 1.96 -0.76 -1.07", "Sn 1.01 2.06 0.28"], "nearest_slab_atoms_ang": ["H 1.62 2.08 -2.61", "O -0.13 -3.68 -3.02", "O -2.28 1.23 -4.35"]}}, "states_in_HSE06+D3(BJ)": {"flat": {"moment_of_the_cell_muB": 0.0, "highest_filled_and_lowest_empty_level_on_the_mesh_from_the_vacuum_eV": [-4.89, -3.35]}, "heaped": {"moment_of_the_cell_muB": 0.0, "highest_filled_and_lowest_empty_level_on_the_mesh_from_the_vacuum_eV": [-5.42, -3.2]}, "clean slab": {"band_edges_from_the_vacuum_on_a_2x2_mesh_through_Gamma_eV": [-9.17, -1.4]}, "D3's_part_of_heaped_less_flat_which_can_jump_with_coordination_eV": 0.25}, "lone_adatom": {"binding_against_the_free_atom_eV": {"r²SCAN+rVV10": 0.77, "PBEsol": 0.72, "rev-vdW-DF2": 0.7, "HSE06+D3(BJ)": 0.79}, "in_r²SCAN+rVV10": {"each_atom's_nearest_in_the_slab_ang": ["O 2.39, H 2.74"], "heights_over_the_clean_slab's_highest_atom_but_H_ang": [1.9], "largest_move_of_a_slab_atom_but_H_ang": 0.51, "bader_charge_e": 0.09, "atoms'_Hirshfeld_moments_muB": [1.7], "moment_of_the_cell_muB": 2.0, "highest_filled_and_lowest_empty_level_on_the_mesh_from_the_vacuum_eV": [-4.47, -2.6]}}, "free_atom's_unpaired_electrons": {"r²SCAN+rVV10": 2.0, "PBEsol": 2.0, "rev-vdW-DF2": 2.0, "HSE06+D3(BJ)": 2.0}, "clean_slab_in_r²SCAN+rVV10": {"band_edges_from_the_vacuum_on_a_2x2_mesh_through_Gamma_eV": [-8.31, -1.59]}, "other_runs": "Those of the lone adatom, the clean slab and the other references are in this pair's record of two atoms, and each smaller cluster's in its own.", "notes_on_the_results": {"doubts": ["The program questioned the state or energy of the free atom in PBEsol (fractionally_occupied_shell) and the free atom in rev-vdW-DF2 (fractionally_occupied_shell)."]}, "run_times": ["relaxations with a learned potential, and not DFT, 5 runs (118 atoms): 1 to 46 s each on one shared H100.", "search for a cluster's structures on the learned potential PET-MAD-S v1.6.0 (118 atoms): 1,198 s on 8 vCPUs (AMD EPYC).", "search for a cluster's structures on the learned potential PET-OMat-S v1.0.0 (118 atoms): 1,494 s on 8 vCPUs (AMD EPYC).", "r²SCAN+rVV10 points of a first look at a cluster, in the DFT code, 11 runs (118 atoms): 90 to 515 s each on 8 vCPUs (AMD EPYC, Intel Xeon).", "r²SCAN+rVV10 points of a first look at a cluster (first steps chosen on PET-MAD-S v1.6.0, corrected to them), in the DFT code, 6 runs (118 atoms): 104 to 315 s each on 8 vCPUs (AMD EPYC, AMD EPYC 9755, Intel Xeon).", "r²SCAN+rVV10 points of a first look at a cluster (first steps chosen on PET-OMat-S v1.0.0, corrected to them), in the DFT code, 3 runs (118 atoms): 116 to 134 s each on 8 vCPUs (AMD EPYC).", "r²SCAN+rVV10 points that relax a cluster, in the DFT code, 8 runs (118 atoms): 75 to 450 s each on 8 vCPUs (AMD EPYC, AMD EPYC 9755, Intel Xeon).", "r²SCAN+rVV10 points that relax a cluster, with the search for lower states, in the DFT code, 4 runs (118 atoms): 202 to 603 s each on 16 vCPUs (AMD EPYC, Intel Xeon).", "PBEsol points that relax a cluster, with the search for lower states, in the DFT code, 2 runs (118 atoms): 173 to 391 s each on 16 vCPUs (Intel Xeon).", "rev-vdW-DF2 points that relax a cluster, with the search for lower states, in the DFT code, 2 runs (118 atoms): 156 to 257 s each on 16 vCPUs (AMD EPYC, Intel Xeon 6975P-C).", "HSE06+D3(BJ) single point of a cluster on its slab, with the search for lower states, in the DFT code, 2 runs (118 atoms): 1,400 to 1,679 s each on 32 vCPUs (Intel Xeon).", "r²SCAN+rVV10 single points of a cluster lifted off its slab, with the search for lower states, in the DFT code, 2 runs (6 atoms): 175 to 258 s each on 8 vCPUs (AMD EPYC 9755)."]}